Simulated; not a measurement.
{"title": "Ordered monolayers of R–NH₂ (R = octadecyl) on bare Ir(111)", "method": "Plane-wave PAW DFT in VASP 6.6.1, at 0 K with no vibrations. rev-vdW-DF2 relaxed the structures, and r²SCAN+rVV10, optB88-vdW and BEEF-vdW are single points on those. The three vdW-DFs use VASP's recommended PAW datasets at 500 eV, and r²SCAN+rVV10 harder ones at 600 eV. The single points have real-space projectors, a dipole correction and on a metal a finer mesh of k-points than the relaxations. Smearing is Gaussian, of 0.15 eV on a metal and otherwise 0.03, and energies are extrapolated to none. At each density, rigid molecules with extended chains were packed from random starts, the learned potential PET-MAD-S with D3 relaxed and varied the best of those, and DFT relaxed the lowest few. The free molecule is the lowest of up to four conformers, with its chain extended.", "known_errors": "This kind of calculation missed our marks against measured monolayers, each of which was compared at its measured density, or else at the one with the lowest energy per molecule. For 33 layers the change of work function was off by 0.5 to 0.6 eV (69 to 87%, by the functional), mostly too negative, which is about as poor as guessing one value. Only 8 of those were measured from a clean face, and there rev-vdW-DF2 was off by 0.4 eV (56%). The tilts of 22 were off by 23° (109%), mostly too large. The thicknesses of 13 were off by 18%, and the densities of 18 by 19%, both mostly too small. The energies are unchecked. A second, harder search of 55 random layers found a packing over 0.1 eV lower for 3 of them, by up to 0.3 eV (16%). It moved their changes of work function, which depend strongly on the packing, by about 0.14 eV (12%) on average, and by up to 1.6 eV. Finer k-points moved 16 layers' energies by at most 0.02 eV (0.3% on average). The layer is a perfect crystal with at most three molecules in its cell, on a flat face. So small a cell can space the heads unevenly, which overstates a layer's crowding. A real layer has disordered chains, domains and pinholes, and may rebuild the face, as thiolates do on Cu, Ag and Au by binding adatoms. The search started from the stated form of the head, with acidic protons free to move, so another form may be lower. No barrier to forming the layer, or to its falling apart, was calculated. The energies leave out the entropy that a gas loses on binding, and any solvent, so they don't by themselves say which density forms. ", "face": {"name": "bare Ir(111)", "made": "The slab was cut from the bulk crystal, with 4 atomic layers. The lowest 2 are held at the bulk's places. It keeps the lattice constants of r²SCAN+rVV10, and was relaxed again in each layer's own cell."}, "molecule": {"formula": "C₁₈H₃₉N", "smiles": "NCCCCCCCCCCCCCCCCCC", "R": "octadecyl"}, "equation": "R–NH₂ → RNH₂*", "notation": "* marks what is on the face, and a negative energy is downhill from the clean face and the gas. A tilt is from the face's normal, and the thickness runs from the clean face's highest atom to each molecule's highest, both other than H, and is averaged over the cell's molecules. The change of work function is that of the vacuum level over the face, against that under the slab.", "layers": [{"molecules_per_nm²": 5.24, "area_per_molecule_Å²": 19.1, "molecules_in_the_cell": 1, "k_points": "10×10", "energy_of_the_equation_per_molecule_eV": {"rev-vdW-DF2": -2.37, "r²SCAN+rVV10": -2.45, "optB88-vdW": -2.92, "BEEF-vdW": -1.91}, "energy_per_area_in_rev-vdW-DF2_eV_per_nm²": -12.4, "change_of_work_function_eV": {"rev-vdW-DF2": -3.67, "r²SCAN+rVV10": -3.72, "optB88-vdW": -3.66, "BEEF-vdW": -3.6}, "work_function_of_the_clean_slab_eV": {"rev-vdW-DF2": 5.79, "r²SCAN+rVV10": 5.64, "optB88-vdW": 5.77, "BEEF-vdW": 5.72}, "tilt_of_each_tail_degrees": [4], "thickness_Å": 24.9, "gauche_bonds_within_the_cell's_tails": 0, "each_molecule's_bonds_to_the_face_Å": ["N–Ir 2.19"], "packings_relaxed_with_the_potential": 61, "DFT's_other_packings_above_it_eV_per_molecule": [0.01, 0.08]}, {"molecules_per_nm²": 4.49, "area_per_molecule_Å²": 22.3, "molecules_in_the_cell": 2, "k_points": "5×9", "energy_of_the_equation_per_molecule_eV": {"rev-vdW-DF2": -2.54, "r²SCAN+rVV10": -2.68, "optB88-vdW": -3.12, "BEEF-vdW": -1.82}, "energy_per_area_in_rev-vdW-DF2_eV_per_nm²": -11.4, "change_of_work_function_eV": {"rev-vdW-DF2": -3.45, "r²SCAN+rVV10": -3.49, "optB88-vdW": -3.43, "BEEF-vdW": -3.38}, "work_function_of_the_clean_slab_eV": {"rev-vdW-DF2": 5.79, "r²SCAN+rVV10": 5.64, "optB88-vdW": 5.77, "BEEF-vdW": 5.72}, "tilt_of_each_tail_degrees": [38, 38], "thickness_Å": 20.3, "gauche_bonds_within_the_cell's_tails": 0, "each_molecule's_bonds_to_the_face_Å": ["N–Ir 2.19", "N–Ir 2.20"], "packings_relaxed_with_the_potential": 80, "DFT's_other_packings_above_it_eV_per_molecule": [0.04, 0.1]}, {"molecules_per_nm²": 3.93, "area_per_molecule_Å²": 25.5, "molecules_in_the_cell": 1, "k_points": "9×9", "energy_of_the_equation_per_molecule_eV": {"rev-vdW-DF2": -2.68, "r²SCAN+rVV10": -2.85, "optB88-vdW": -3.27, "BEEF-vdW": -1.93}, "energy_per_area_in_rev-vdW-DF2_eV_per_nm²": -10.5, "change_of_work_function_eV": {"rev-vdW-DF2": -3.12, "r²SCAN+rVV10": -3.15, "optB88-vdW": -3.1, "BEEF-vdW": -3.05}, "work_function_of_the_clean_slab_eV": {"rev-vdW-DF2": 5.78, "r²SCAN+rVV10": 5.63, "optB88-vdW": 5.77, "BEEF-vdW": 5.71}, "tilt_of_each_tail_degrees": [47], "thickness_Å": 17.8, "gauche_bonds_within_the_cell's_tails": 0, "each_molecule's_bonds_to_the_face_Å": ["N–Ir 2.18"], "packings_relaxed_with_the_potential": 77, "DFT's_other_packings_above_it_eV_per_molecule": [0.02, 0.04]}], "between_the_densities": {"molecules_per_nm²_with_the_lowest_energy_per_molecule": {"rev-vdW-DF2": 3.93, "r²SCAN+rVV10": 3.93, "optB88-vdW": 3.93, "BEEF-vdW": 3.93}, "one_density_is_within_0.05_eV_of_the_lowest_in_every_method": true, "energy_of_each_added_molecule_eV": {"from 3.93 to 4.49 per nm²": {"rev-vdW-DF2": -1.5, "r²SCAN+rVV10": -1.5, "optB88-vdW": -2.1, "BEEF-vdW": -1.0}, "from 4.49 to 5.24 per nm²": {"rev-vdW-DF2": -1.3, "r²SCAN+rVV10": -1.1, "optB88-vdW": -1.7, "BEEF-vdW": -2.4}}, "note": "An added molecule's energy is a small difference between two layers, which magnifies their errors several times."}, "structure_of_one_layer": {"molecules_per_nm²": 4.49, "cell_Å": [[-9.488, -2.348, 0.0], [0.0, -4.695, 0.0], [0.0, 0.0, 48.0]], "atoms_Å": ["Ir -2.71 -3.13 1.00 held", "Ir -1.36 -3.91 3.21 held", "Ir -0.00 -4.69 5.44", "Ir -8.11 -3.13 7.61", "Ir 0.00 -3.13 1.00 held", "Ir -8.13 -6.26 3.21 held", "Ir -6.78 -2.34 5.41", "Ir -5.44 -3.13 7.62", "Ir -1.36 -0.78 1.00 held", "Ir 0.00 -1.57 3.21 held", "Ir -8.14 -4.70 5.42", "Ir -6.78 -5.48 7.60", "Ir -6.78 -5.48 1.00 held", "Ir -5.42 -1.57 3.21 held", "Ir -4.07 -2.35 5.44", "Ir -2.71 -3.13 7.62", "Ir -8.13 -3.13 1.00 held", "Ir -6.78 -3.91 3.21 held", "Ir -5.42 -4.70 5.43", "Ir -4.07 -5.47 7.69", "Ir -5.42 -3.13 1.00 held", "Ir -4.07 -3.91 3.21 held", "Ir -2.72 -4.70 5.44", "Ir -1.36 -0.78 7.62", "Ir -4.07 -5.48 1.00 held", "Ir -2.71 -1.57 3.21 held", "Ir -1.35 -2.35 5.43", "Ir 0.01 -3.14 7.69", "N -9.44 -5.32 9.88", "C -8.65 -6.24 10.74", "C -7.87 -5.48 11.81", "C -7.01 -6.39 12.68", "C -6.26 -5.62 13.77", "C -5.43 -6.51 14.70", "C -4.70 -5.72 15.78", "C -3.85 -6.59 16.71", "C -3.13 -5.79 17.79", "C -2.26 -6.65 18.71", "C -1.54 -5.86 19.80", "C -0.67 -6.73 20.71", "C 0.05 -5.94 21.80", "C 0.91 -6.82 22.71", "C 1.62 -6.03 23.81", "C 2.49 -6.91 24.72", "C 3.19 -6.13 25.84", "C 4.08 -7.00 26.72", "C 4.79 -6.21 27.82", "H -10.43 -5.31 10.14", "H -9.09 -4.36 9.95", "H -7.94 -6.79 10.08", "H -9.33 -6.98 11.18", "H -7.23 -4.73 11.30", "H -8.57 -4.91 12.45", "H -6.29 -6.94 12.04", "H -7.65 -7.16 13.16", "H -6.98 -5.04 14.37", "H -5.60 -4.86 13.29", "H -4.69 -7.08 14.10", "H -6.09 -7.26 15.17", "H -5.44 -5.16 16.39", "H -4.06 -4.95 15.31", "H -3.11 -7.15 16.11", "H -4.49 -7.36 17.19", "H -2.50 -5.01 17.32", "H -3.87 -5.24 18.40", "H -2.89 -7.43 19.19", "H -1.52 -7.20 18.10", "H -0.91 -5.08 19.32", "H -2.28 -5.31 20.41", "H -1.31 -7.51 21.18", "H 0.07 -7.28 20.10", "H -0.70 -5.40 22.41", "H 0.68 -5.16 21.34", "H 1.66 -7.36 22.10", "H 0.28 -7.60 23.17", "H 0.87 -5.50 24.43", "H 2.25 -5.25 23.36", "H 1.86 -7.71 25.17", "H 3.25 -7.44 24.11", "H 2.43 -5.63 26.47", "H 3.79 -5.32 25.39", "H 3.48 -7.81 27.17", "H 4.84 -7.51 26.08", "H 4.06 -5.74 28.50", "H 5.41 -5.41 27.40", "H 5.44 -6.86 28.44", "N -4.23 -5.63 9.88", "C -3.62 -4.65 10.82", "C -2.83 -5.36 11.91", "C -2.18 -4.43 12.93", "C -1.31 -5.21 13.92", "C -0.60 -4.36 14.97", "C 0.27 -5.21 15.91", "C 1.00 -4.40 16.98", "C 1.86 -5.27 17.90", "C 2.59 -4.49 18.99", "C 3.44 -5.37 19.90", "C 4.17 -4.60 20.99", "C 5.03 -5.47 21.90", "C 5.75 -4.69 23.00", "C 6.61 -5.56 23.91", "C 7.32 -4.76 25.01", "C 8.19 -5.62 25.93", "C 8.87 -4.81 27.03", "C 9.75 -5.66 27.95", "H -3.82 -6.57 10.01", "H -5.24 -5.72 9.99", "H -4.43 -4.03 11.24", "H -2.97 -3.99 10.22", "H -3.48 -6.09 12.43", "H -2.04 -5.96 11.41", "H -2.96 -3.87 13.48", "H -1.57 -3.67 12.42", "H -0.55 -5.78 13.35", "H -1.93 -5.98 14.43", "H -1.35 -3.80 15.57", "H 0.02 -3.60 14.48", "H 1.01 -5.76 15.31", "H -0.36 -5.98 16.39", "H 0.26 -3.85 17.59", "H 1.63 -3.63 16.51", "H 1.22 -6.05 18.37", "H 2.60 -5.82 17.29", "H 3.22 -3.71 18.53", "H 1.84 -3.95 19.61", "H 2.81 -6.15 20.36", "H 4.19 -5.92 19.28", "H 4.80 -3.81 20.53", "H 3.43 -4.05 21.61", "H 5.78 -6.01 21.29", "H 4.40 -6.26 22.36", "H 5.00 -4.16 23.62", "H 6.37 -3.90 22.54", "H 7.37 -6.10 23.30", "H 5.99 -6.35 24.37", "H 7.94 -3.97 24.54", "H 6.56 -4.23 25.61", "H 8.96 -6.14 25.33", "H 7.57 -6.41 26.39", "H 9.48 -4.01 26.57", "H 8.10 -4.29 27.63", "H 10.53 -6.18 27.38", "H 9.15 -6.43 28.47", "H 10.24 -5.05 28.72"]}, "run_times": ["rev-vdW-DF2 relaxation of a molecule in VASP, with the learned potential PET-MAD-S choosing the steps, 2 runs (58 atoms): 467 to 495 s each on 32 vCPUs (AMD EPYC).", "single points of a molecule in VASP, in rev-vdW-DF2, optB88-vdW, BEEF-vdW (58 atoms): 461 s on 32 vCPUs (AMD EPYC).", "single points of a molecule in VASP, in r²SCAN+rVV10 (58 atoms): 605 s on 32 vCPUs (AMD EPYC).", "search over packings with the learned potential PET-MAD-S and D3, 2 runs (70 to 74 atoms): 359 to 777 s each on 16 vCPUs (AMD EPYC).", "rev-vdW-DF2 relaxation in VASP, with the learned potential PET-MAD-S choosing the steps, 9 runs (70 to 144 atoms): 1,020 to 8,200 s each on 32 vCPUs (AMD EPYC, Intel Xeon).", "rev-vdW-DF2 relaxation in VASP, with the learned potential PET-MAD-S choosing the steps, 7 runs (12 to 28 atoms): 676 to 2,943 s each on 16 vCPUs (AMD EPYC, Intel Xeon).", "single points in VASP, in rev-vdW-DF2, optB88-vdW, BEEF-vdW, 4 runs (70 to 144 atoms): 1,893 to 5,065 s each on 32 vCPUs (AMD EPYC, Intel Xeon).", "single points in VASP, in r²SCAN+rVV10, 6 runs (12 to 144 atoms): 1,765 to 17,853 s each on 32 vCPUs (AMD EPYC, Intel Xeon).", "single points in VASP, in rev-vdW-DF2, with spin, 3 runs (70 to 144 atoms): 760 to 2,576 s each on 32 vCPUs (AMD EPYC, Intel Xeon).", "single points in VASP, in rev-vdW-DF2, optB88-vdW, BEEF-vdW, 4 runs (12 to 28 atoms): 1,674 to 3,533 s each on 16 vCPUs (AMD EPYC).", "search over packings with the learned potential PET-MAD-S and D3 (144 atoms): 1,219 s on 32 vCPUs (AMD EPYC)."]}